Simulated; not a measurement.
{"formula": "ZnAu2SiTe4", "space_group": "I-42m", "property": "phonon spectrum", "method": {"name": "harmonic phonons by finite displacements in r²SCAN+rVV10", "program": "Our DFT code for the forces and phonopy 4.13 for the interpolation, with our own scripts for the force constants and sums", "known_error": "In our tests of r²SCAN, 11 of 136 crystals with a measured structure had an imaginary mode, and in 7 crystals whose lowest mode was at 20i to 73i cm⁻¹, VASP's lay within 9 cm⁻¹ of it."}, "notes": ["The force constants are from frozen waves at 4 distinct wavevectors, on a superlattice that is at least 12 Å across. The softest waves were calculated again with more k-points.", "The electrons are smeared by 0.15 eV, which weakens any anomaly that comes from the Fermi surface.", "The zone's boundary is listed only where a wave doubles the cell.", "In a metal an imaginary mode can depend on the functional: in our test on a compound without moments, one of about 70i cm⁻¹ in r²SCAN was a real 75 in PBEsol.", "The k-points can move a metal's low modes far: in our tests a denser mesh raised one by half in one metal, and made a large imaginary one real in another.", "The dispersion's lines are in the reciprocal axes of the conventional cell, and run from Γ up to the wave that doubles the primitive cell. A point with * is interpolated, which is least sure for the lowest branches, and can make a real mode imaginary.", "A negative frequency is an imaginary one.", "Wavevectors q are in the reciprocal axes of the conventional cell.", "The values leave out spin–orbit coupling."], "caution": "Some of these results are doubtful; see the notes after them.", "values": {"has_imaginary_modes": true, "most_imaginary_frequency_cm-1": -11, "most_imaginary_at": "q = (0, 0, 1)", "highest_frequency_cm-1": 336, "optical_frequencies_at_gamma_cm-1": [15, 15, 21, 45, 45, 77, 99, 115, 115, 131, 135, 135, 143, 150, 159, 159, 166, 170, 309, 309, 332], "frequencies_at_zone_boundary_cm-1": {"q = (0, 0, 1)": [-11, 16, 16, 35, 35, 51, 51, 63, 64, 97, 115, 115, 133, 133, 138, 143, 155, 158, 159, 159, 168, 320, 320, 336], "q = (1/2, 1/2, 0)": [7, 10, 26, 35, 37, 39, 49, 49, 88, 105, 109, 110, 129, 132, 135, 150, 153, 157, 161, 161, 176, 314, 329, 333], "q = (1/2, 0, 1/2)": [19, 21, 31, 32, 39, 43, 66, 70, 88, 90, 104, 107, 132, 139, 140, 146, 150, 152, 158, 167, 170, 314, 317, 320]}, "dispersion_cm-1": {"(ζ, 0, 0)": {"ζ = 0": [0, 0, 0, 15, 15, 21, 45, 45, 77, 99, 115, 115, 131, 135, 135, 143, 150, 159, 159, 166, 170, 309, 309, 332], "ζ = 1/4*": [14, 21, 22, 24, 37, 43, 48, 49, 74, 100, 106, 114, 132, 138, 139, 143, 146, 159, 162, 165, 169, 312, 313, 323], "ζ = 1/2*": [17, 22, 31, 34, 36, 44, 66, 70, 87, 91, 105, 107, 131, 139, 140, 147, 148, 152, 158, 167, 170, 316, 317, 318], "ζ = 3/4*": [7, 20, 23, 36, 38, 49, 58, 67, 73, 99, 111, 113, 132, 135, 139, 141, 154, 155, 159, 166, 167, 319, 320, 327], "ζ = 1": [-11, 16, 16, 35, 35, 51, 51, 63, 64, 97, 115, 115, 133, 133, 138, 143, 155, 158, 159, 159, 168, 320, 320, 336]}, "(ζ, ζ, 0)": {"ζ = 0": [0, 0, 0, 15, 15, 21, 45, 45, 77, 99, 115, 115, 131, 135, 135, 143, 150, 159, 159, 166, 170, 309, 309, 332], "ζ = 1/8*": [11, 16, 21, 21, 25, 38, 43, 47, 75, 99, 110, 115, 132, 134, 140, 143, 147, 159, 162, 164, 169, 310, 312, 328], "ζ = 1/4*": [12, 20, 30, 32, 34, 41, 42, 66, 75, 97, 102, 114, 134, 136, 140, 142, 150, 159, 162, 165, 169, 312, 319, 324], "ζ = 3/8*": [10, 16, 28, 34, 38, 45, 47, 52, 89, 97, 107, 111, 131, 134, 136, 147, 154, 158, 161, 163, 173, 314, 326, 329], "ζ = 1/2": [7, 10, 26, 35, 37, 39, 49, 49, 88, 105, 109, 110, 129, 132, 135, 150, 153, 157, 161, 161, 176, 314, 329, 333]}, "(0, 0, ζ)": {"ζ = 0": [0, 0, 0, 15, 15, 21, 45, 45, 77, 99, 115, 115, 131, 135, 135, 143, 150, 159, 159, 166, 170, 309, 309, 332], "ζ = 1/4*": [8, 8, 19, 22, 22, 22, 44, 44, 75, 99, 116, 116, 133, 134, 134, 144, 148, 159, 159, 165, 170, 311, 311, 332], "ζ = 1/2*": [12, 13, 13, 32, 32, 41, 44, 44, 71, 99, 116, 116, 134, 134, 136, 145, 148, 159, 159, 164, 170, 314, 314, 334], "ζ = 3/4*": [-7, 15, 15, 35, 35, 48, 48, 56, 67, 98, 116, 116, 133, 133, 138, 143, 152, 159, 159, 161, 168, 318, 318, 335], "ζ = 1": [-11, 16, 16, 35, 35, 51, 51, 63, 64, 97, 115, 115, 133, 133, 138, 143, 155, 158, 159, 159, 168, 320, 320, 336]}}, "density_of_states": {"bin_width_cm-1": 20, "percent_of_modes": [8, 13, 9, 5, 5, 9, 10, 16, 11, 0, 0, 0, 0, 0, 0, 7, 6], "percent_imaginary": 0.1}, "mean_frequency_cm-1": null, "zero_point_energy_meV_per_atom": null, "vibrational_entropy_J_per_K_mol_atoms": null, "isochoric_heat_capacity_J_per_K_mol_atoms": null}, "structure": {"cell": {"a": 6.099, "c": 12.438}, "sites": [["Au", "4d", 0, 0.5, 0.25], ["Zn", "2a", 0, 0, 0], ["Si", "2b", 0, 0, 0.5], ["Te", "8i", 0.2416, 0.2416, 0.3803]], "relaxed_in": "r²SCAN+rVV10", "starting_structure": "a guess, made by putting other elements into a known structure and scaling its cell"}, "ground_state": {"method": "r²SCAN+rVV10", "program": "our DFT code", "energy_above_hull_meV_per_atom": 103, "magnetic_order": "none"}, "notes_on_the_results": {"notes": ["There are imaginary modes at 1 of the 4 wavevectors that were calculated. The lowest calculated mode is 11i cm⁻¹ at the zone-boundary point q = (0, 0, 1). It has 76% of its kinetic energy on Au and 24% on Te. Au moves furthest. So the crystal, as calculated, would probably distort at 0 K, unless zero-point motion prevents it. Heat can make such a structure stable, which harmonic phonons can't show.", "The sums over the modes don't count as values, since they need every mode to be real. With every imaginary mode taken as a real one of the same size, the sums over the zone give a mean frequency of 125 cm⁻¹, a zero-point energy of 23.2 meV per atom, and at 298 K an entropy of 46.0 and a heat capacity of 23.9 J/(K·mol of atoms). The lowest gap in the spectrum runs from 116 to 129 cm⁻¹.", "It's calculated as a metal, without LO–TO splitting, so if the real crystal has a gap, the top of each band of modes may be too low.", "The remaining notes are on the crystal's structure and ground state.", "The ground state's bands, in r²SCAN+rVV10, touch or overlap only slightly, and that functional can close a real gap."]}, "run_times": {"this_property": ["Our DFT code, r²SCAN+rVV10 single point (8 atoms, 8×8×8 k-mesh): 34 s on 4 vCPUs (AMD EPYC).", "Our DFT code, r²SCAN+rVV10 single point, 59 runs: from 16 s (8 atoms, 1,024 k-points) to 2.1 min (16 atoms, 512 k-points) on 16 vCPUs (AMD EPYC), summing to 76 min.", "phonopy, phonon spectrum and thermal properties from given force constants (8 atoms): 2 s on 4 vCPUs (AMD EPYC).", "phonopy, phonon density of states from given force constants (8 atoms): 1 s on 4 vCPUs (AMD EPYC).", "phonopy, phonon dispersion from given force constants (8 atoms): 2 s on 4 vCPUs (AMD EPYC).", "Together these used 20 vCPU-hours."]}}